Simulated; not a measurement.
{"formula": "Sr6GaRu2O12", "space_group": "C2/m", "property": "Bader charges", "method": {"name": "r²SCAN, with Bader's analysis of the density", "program": "our DFT code", "known_error": "In our tests on over 100 crystals, our DFT code's and VASP's mean charges of an element differed by 0.01 e in the median, and by about 0.3 e at most, in perchlorates, where our DFT code's match a calculation with all the electrons."}, "notes": ["Sites are numbered by element in the order of the structure's list, and are given only where an element's atoms differ by 0.05 e or more.", "A Bader charge is not an oxidation state: in a salt it's usually smaller, and in an alloy it also counts how the atoms share the space.", "Our own script averages the atoms' charges, and gives any maximum of the density on a bond between two like atoms of a non-metal or metalloid to those atoms.", "Electrons between the atoms, as in an electride, count as an atom's unless the density has a maximum there.", "The remaining notes are on the crystal's structure and ground state.", "Without a U, r²SCAN can turn an insulating oxide or halide with moments into a metal.", "r²SCAN can give a metal moments that are too large, or that the real one lacks, and can choose the wrong order."], "caution": "The crystal's structure or ground state is in some doubt; see the notes after the results.", "values": {"mean_charges_e": {"Sr": 1.6, "Ga": 2.0, "Ru": 1.96, "O": -1.29}, "charges_of_unlike_sites_e": {"O1": -1.19, "O2": -1.44, "O3": -1.29, "O4": -1.29, "O5": -1.27}, "mean_basin_volumes_Å3": {"Sr": 16.4, "Ga": 6.7, "Ru": 9.8, "O": 13.6}}, "structure": {"cell": {"a": 16.645, "b": 5.549, "c": 6.812, "beta": 114}, "sites": [["Sr", "4i", 0.1154, 0, 0.7093], ["Sr", "4i", 0.2109, 0, 0.2858], ["Sr", "4i", 0.4523, 0, 0.7158], ["Ga", "2a", 0, 0, 0], ["Ru", "4i", 0.3337, 0, 0.0006], ["O", "4e", 0.25, 0.25, 0], ["O", "4i", 0.0529, 0, 0.3166], ["O", "4i", 0.2794, 0, 0.681], ["O", "4i", 0.3857, 0, 0.3191], ["O", "8j", 0.0839, 0.2528, -0.0003]], "relaxed_in": "r²SCAN", "starting_structure": "a guess, made by putting other elements into another crystal's structure, and relaxing or resizing it with learned potentials"}, "ground_state": {"method": "r²SCAN", "program": "our DFT code", "energy_above_hull_meV_per_atom": 1, "magnetic_order": "ferromagnetic", "kind_of_order_is_decided_in_this_method": false}, "notes_on_the_results": {"notes": ["The remaining notes are on the crystal's structure and ground state.", "The magnetic order is undecided, since the lowest states are too close to rank with confidence.", "The ground state leaves out spin–orbit coupling, which is strong on Ru, and can change or remove the moments, and with them the order and any gap."]}, "run_times": {"this_property": ["Our DFT code, r²SCAN single point with Bader charges (21 atoms, 320 k-points, spin-polarised): 80 s on 16 vCPUs (AMD EPYC)."]}}